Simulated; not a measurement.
{"material": "Fdd2 Sr₃P₄(110) on Fm-3m LiH(100)", "family": "junctions of semiconductors and insulators", "design": {"substrate": "LiH", "film": "Sr3P4", "fit": 1}, "method": "One abrupt interface between two stoichiometric slabs in vacuum, at 0 K, with the film strained to the substrate. Indices are on the axes of each space group's standard setting. Each crystal was relaxed beforehand in r²SCAN+rVV10 in VASP. The learned potential PET-MAD ranked its faces and endings, and with D3 chose the arrangement, and but for magnetic metals and some other magnets set the film's thinning and inner displacements and each slab's far face, which DFT holds as they are. r²SCAN+rVV10 in our DFT code (PAW, 480 eV, dipole correction) relaxed up to 6 Å on each side of the interface, and the same atoms of each slab alone, for up to three pairs of endings. The values are those of the pair with the highest work of separation less the cost of its two cuts, which is the potential's less what the bare slabs gain in DFT. Band edges are those of the unstrained bulk crystals in HSE06, plus any spin–orbit shift from r²SCAN in VASP, lined up by the atoms' potentials in each slab's middle, and followed to the interface along any field there.", "check_against_measurements": {"summary": "The valence offsets were compared with published measurements on 103 pairs, whatever face was measured, and the conduction offsets on 40, many of them derived from measured gaps. They were 0.91 and 0.93 eV off (root mean square). Half of the valence offsets were within 0.38 eV, but 19 missed by over 1 eV, and the worst by 3.9 eV. Sorted afterwards, those with a face that is said to be made neutral by a partly filled plane, or with a warning of a field, did no better than predicting no change, and those with a gap of over 6 eV were about 1.2 eV off. The work and the dipole are unchecked. About a fifth of the library was added after this comparison: most of its magnets, ordered alloys and semimetals, every crystal of over 24 atoms, and those with Pr, Nd or a noble gas.", "properties": {"valence offset": {"bar": "missed, with a mean error in a change of 0.92 eV, against a bar of 0.35 and 1.76 for predicting no change", "least_change_taken_as_resolved": "0.95 eV"}, "conduction offset": {"bar": "missed, with a mean error in a change of 0.70 eV, against a bar of 0.35 and 1.42 for predicting no change", "least_change_taken_as_resolved": "0.95 eV"}}}, "known_limit": "Our DFT code often warns that a k-mesh, which is shifted off Γ, lacks the crystal's symmetry. For 107 bulk crystals with that warning, the HSE06 gaps were within 0.1 eV of VASP's. Its effect on the slabs is untested.", "warnings": ["Nothing tests how far the two crystals would react in time, or whether this interface could be grown. Other faces, endings or oxygen contents can give very different values."], "substrate": {"formula": "LiH", "space_group": "Fm-3m", "lattice_lengths_A": [3.991, 3.991, 3.991], "face": "(100)", "cells_in_the_ending": 1, "outer_planes_before_relaxing": "LiH, LiH at 2.0 Å", "on_the_relaxed_bare_face": "each element's outermost atom lies at a depth of 0.0 Å for H and 0.0 Å for Li", "hse06_gap_eV": 3.96, "r2scan_rvv10_gap_without_spin_orbit_coupling_eV": 3.59, "spin_orbit_coupling_included": false, "bare_ionisation_energy_eV": 5.19, "bare_electron_affinity_eV": 1.23}, "film": {"formula": "Sr3P4", "space_group": "Fdd2", "lattice_lengths_A": [14.271, 17.356, 5.837], "face": "(110)", "cells_in_the_ending": 1, "outer_planes_before_relaxing": "P, Sr₂ at 0.7 Å, P₃ at 1.7 Å, Sr₂ at 2.6 Å", "on_the_relaxed_bare_face": "each element's outermost atom lies at a depth of 0.0 Å for P and 0.7 Å for Sr", "note": "The lattice lengths are the unstrained crystal's, and the bare levels the strained film's.", "hse06_gap_eV": 1.5, "r2scan_rvv10_gap_without_spin_orbit_coupling_eV": 1.08, "spin_orbit_coupling_included": true, "bare_ionisation_energy_eV": 3.91, "bare_electron_affinity_eV": 2.41}, "fit": "1 cell of Sr₃P₄(110) on 8 of LiH(100), with [001] along [011], in 63.7 Å² and 200 atoms; the film is strained by +0.5% and −3.3% in the plane and +1.1% along its normal", "values": {"valence_offset_eV": 1.15, "conduction_offset_eV": -1.31, "work_of_separation_J_per_m2": 0.44, "shortest_distance_across_A": 2.42, "interface_dipole_eV": -0.13, "alignment": "straddling (type I), with the lower conduction edge in Sr₃P₄ and the higher valence edge in Sr₃P₄"}, "standard_errors": {}, "definitions": {"valence_offset_eV": "The film's valence edge less the substrate's.", "conduction_offset_eV": "The film's conduction edge less the substrate's.", "work_of_separation_J_per_m2": "The energy to part the interface into two relaxed slabs, with the film still strained.", "shortest_distance_across_A": "The shortest distance between an atom of the substrate and one of the film.", "interface_dipole_eV": "How far joining raises the film's levels against the substrate's, from where a common vacuum level puts them."}, "search": ["the learned potential PET-MAD, with D3's dispersion, relaxed 32 placings, and has a work of separation of 0.51 J/m² for this one", "LiH ends, before relaxing and in one cell of its face, in LiH, LiH at 2.0 Å", "Sr₃P₄ ends, before relaxing and in one cell of its face, in P, Sr₂ at 0.7 Å, P₃ at 1.7 Å, Sr₂ at 2.6 Å"], "other_endings": [], "bonding": "shortest distance across 2.42 Å (P–H, the film's atom first); contacts within 1.17 times their covalent radii and 0.7 Å of both atoms' shortest: Sr–H 3.1 per nm² at 2.54–2.62 Å, P–Li 3.1 per nm² at 2.58–2.60 Å, Sr–Li 3.1 per nm² at 3.12–3.21 Å", "structure": {"cell_A": [[5.644, 0.0, 0.0], [0.0, 11.288, 0.0], [0.0, 0.0, 53.76]], "symbols": "Li H Li H Li H Li H Li H Li H Li H Li H Li H Li H Li H Li H Li H Li H Li H Li H Li H Li H Li H Li H Li H Li H Li H Li H Li H Li H Li H Li H Li H Li H Li H Li H Li H Li H Li H Li H Li H Li H Li H Li H Li H Li H Li H Li H Li H Li H Li H Li H Li H Li H Li H Li H Li H Li H Li H Li H Li H Li H Li H Li H Li H Li H Li H Li H Li H Li H Li H Li H Li H Li H Li H Li H P Sr Sr P P P Sr Sr P P P Sr Sr P P Sr Sr P P P Sr Sr P P P Sr Sr P P Sr Sr P P P Sr Sr P P P Sr Sr P P Sr Sr P P P Sr Sr P P P Sr Sr P", "substrate_atoms": 144, "positions_from_the_learned_potential_A": [[5.64, 11.29, 7.15], [1.41, 1.41, 7.09], [1.41, 1.41, 9.07], [0.0, 0.0, 9.08], [2.82, 2.82, 11.05], [1.41, 1.41, 11.05], [1.41, 1.41, 13.05], [-0.0, 2.82, 13.05], [0.0, 0.0, 15.05], [1.41, 1.41, 15.05], [1.41, 1.41, 17.04], [2.82, -0.0, 17.04], [5.64, 11.26, 19.0], [1.41, 1.42, 19.0], [1.36, 1.39, 20.96], [5.64, 11.23, 20.94], [5.54, 0.04, 23.09], [1.33, 1.39, 22.8], [5.64, 2.82, 7.15], [1.41, 4.23, 7.09], [1.41, 4.23, 9.07], [0.0, 2.82, 9.08], [2.82, 5.64, 11.05], [1.41, 4.23, 11.05], [1.41, 4.23, 13.05], [-0.0, 5.64, 13.05], [-0.0, 2.82, 15.05], [1.41, 4.23, 15.05], [1.41, 4.23, 17.04], [2.82, 2.82, 17.04], [0.01, 2.83, 19.0], [1.42, 4.25, 19.01], [1.43, 4.22, 20.99], [0.02, 2.89, 20.97], [5.62, 2.69, 23.03], [1.57, 4.25, 23.25], [5.64, 5.64, 7.15], [1.41, 7.06, 7.09], [1.41, 7.06, 9.07], [0.0, 5.64, 9.08], [2.82, 8.47, 11.05], [1.41, 7.06, 11.05], [1.41, 7.06, 13.05], [-0.0, 8.47, 13.05], [-0.0, 5.64, 15.05], [1.41, 7.06, 15.05], [1.41, 7.06, 17.04], [2.82, 5.64, 17.04], [0.01, 5.65, 19.01], [1.42, 7.04, 19.02], [1.37, 7.09, 21.01], [0.03, 5.63, 21.05], [0.05, 5.72, 22.97], [1.44, 7.07, 23.03], [5.64, 8.46, 7.15], [1.41, 9.88, 7.09], [1.41, 9.88, 9.07], [0.0, 8.47, 9.08], [2.82, 11.29, 11.05], [1.41, 9.88, 11.05], [1.41, 9.88, 13.05], [-0.0, 11.29, 13.05], [-0.0, 8.47, 15.05], [1.41, 9.88, 15.05], [1.41, 9.88, 17.04], [2.82, 8.47, 17.04], [5.64, 8.47, 19.01], [1.41, 9.87, 19.0], [1.36, 9.87, 20.98], [0.01, 8.47, 20.95], [5.55, 8.47, 23.54], [1.47, 9.88, 23.25], [2.82, 11.29, 7.15], [4.23, 1.41, 7.09], [4.23, 1.41, 9.07], [2.82, 0.0, 9.08], [5.64, 2.82, 11.05], [4.23, 1.41, 11.05], [4.23, 1.41, 13.05], [2.82, 2.82, 13.05], [2.82, -0.0, 15.05], [4.23, 1.41, 15.05], [4.23, 1.41, 17.04], [5.64, -0.0, 17.04], [2.81, 11.27, 19.0], [4.23, 1.42, 18.99], [4.24, 1.4, 20.88], [2.79, 11.25, 20.94], [2.82, 0.11, 22.86], [4.3, 1.4, 22.62], [2.82, 2.82, 7.15], [4.23, 4.23, 7.09], [4.23, 4.23, 9.07], [2.82, 2.82, 9.08], [5.64, 5.64, 11.05], [4.23, 4.23, 11.05], [4.23, 4.23, 13.05], [2.82, 5.64, 13.05], [2.82, 2.82, 15.05], [4.23, 4.23, 15.05], [4.23, 4.23, 17.04], [5.64, 2.82, 17.04], [2.81, 2.83, 19.01], [4.24, 4.25, 19.02], [4.25, 4.22, 20.98], [2.82, 2.86, 20.97], [2.77, 2.64, 22.96], [4.34, 4.33, 23.23], [2.82, 5.64, 7.15], [4.23, 7.06, 7.09], [4.23, 7.06, 9.07], [2.82, 5.64, 9.08], [5.64, 8.47, 11.05], [4.23, 7.06, 11.05], [4.23, 7.06, 13.05], [2.82, 8.47, 13.05], [2.82, 5.64, 15.05], [4.23, 7.06, 15.05], [4.23, 7.06, 17.04], [5.64, 5.64, 17.04], [2.83, 5.65, 19.02], [4.24, 7.05, 19.02], [4.29, 7.09, 21.01], [2.84, 5.64, 21.02], [2.84, 5.73, 22.88], [4.24, 7.06, 22.94], [2.82, 8.46, 7.15], [4.23, 9.88, 7.09], [4.23, 9.88, 9.07], [2.82, 8.47, 9.08], [5.64, 11.29, 11.05], [4.23, 9.88, 11.05], [4.23, 9.88, 13.05], [2.82, 11.29, 13.05], [2.82, 8.47, 15.05], [4.23, 9.88, 15.05], [4.23, 9.88, 17.04], [5.64, 8.47, 17.04], [2.82, 8.46, 19.01], [4.22, 9.87, 19.0], [4.26, 9.86, 21.01], [2.8, 8.46, 20.97], [2.83, 8.41, 22.8], [4.13, 9.82, 23.03], [1.0, 9.54, 46.67], [1.19, 6.73, 45.84], [5.45, 0.87, 45.91], [5.28, 9.21, 44.99], [2.53, 1.86, 45.06], [1.23, 3.68, 45.14], [2.54, 9.98, 44.13], [4.02, 4.14, 43.89], [1.18, 5.03, 43.25], [2.63, 6.73, 43.25], [5.39, 10.63, 43.13], [5.43, 7.67, 42.23], [1.2, 2.0, 42.24], [1.18, 10.33, 41.45], [3.99, 2.75, 41.15], [4.02, 11.03, 40.42], [2.6, 5.42, 40.4], [2.59, 2.42, 39.46], [5.39, 6.31, 39.44], [4.0, 8.04, 39.43], [5.42, 3.14, 38.54], [1.18, 8.79, 38.54], [4.0, 9.53, 37.66], [5.39, 11.26, 37.63], [2.59, 3.85, 37.62], [2.6, 0.86, 36.68], [4.02, 6.54, 36.66], [3.99, 3.53, 35.93], [1.16, 7.31, 35.58], [1.2, 4.3, 34.85], [5.42, 9.97, 34.83], [5.41, 6.98, 33.89], [2.57, 10.86, 33.87], [1.18, 1.3, 33.86], [2.59, 7.69, 32.97], [4.0, 2.05, 32.97], [1.18, 2.79, 32.09], [2.57, 4.52, 32.06], [5.41, 8.41, 32.05], [5.42, 5.41, 31.11], [1.19, 11.09, 31.09], [1.18, 8.08, 30.37], [4.01, 0.52, 30.07], [4.05, 8.84, 29.25], [2.61, 3.17, 29.3], [2.57, 0.17, 28.41], [5.44, 4.13, 28.18], [3.99, 5.83, 28.3], [5.35, 0.91, 27.4], [1.16, 6.72, 27.62], [3.97, 7.18, 26.42], [5.35, 8.94, 26.32], [2.46, 1.58, 26.65], [2.59, 9.93, 25.61], [3.73, 4.18, 25.68], [3.8, 1.33, 24.9]], "relaxed_positions_A": [[5.64, 11.29, 7.15], [1.41, 1.41, 7.09], [1.41, 1.41, 9.07], [0.0, 0.0, 9.08], [2.82, 2.82, 11.05], [1.41, 1.41, 11.05], [1.41, 1.41, 13.05], [0.0, 2.82, 13.05], [0.0, 0.0, 15.05], [1.41, 1.41, 15.05], [1.41, 1.41, 17.04], [2.82, 0.0, 17.04], [5.64, 11.28, 19.01], [1.41, 1.42, 19.0], [1.38, 1.4, 21.0], [5.65, 11.24, 20.97], [5.57, 0.05, 23.1], [1.36, 1.39, 22.85], [5.64, 2.82, 7.15], [1.41, 4.23, 7.09], [1.41, 4.23, 9.07], [0.0, 2.82, 9.08], [2.82, 5.64, 11.05], [1.41, 4.23, 11.05], [1.41, 4.23, 13.05], [0.0, 5.64, 13.05], [0.0, 2.82, 15.05], [1.41, 4.23, 15.05], [1.41, 4.23, 17.04], [2.82, 2.82, 17.04], [0.01, 2.83, 19.02], [1.42, 4.25, 19.03], [1.43, 4.22, 21.0], [0.02, 2.88, 20.99], [5.63, 2.72, 23.05], [1.53, 4.25, 23.34], [5.64, 5.64, 7.15], [1.41, 7.06, 7.09], [1.41, 7.06, 9.07], [0.0, 5.64, 9.08], [2.82, 8.47, 11.05], [1.41, 7.06, 11.05], [1.41, 7.06, 13.05], [0.0, 8.47, 13.05], [0.0, 5.64, 15.05], [1.41, 7.06, 15.05], [1.41, 7.06, 17.04], [2.82, 5.64, 17.04], [0.01, 5.65, 19.02], [1.41, 7.05, 19.04], [1.37, 7.09, 21.03], [0.02, 5.63, 21.08], [0.03, 5.71, 23.01], [1.43, 7.08, 23.09], [5.64, 8.46, 7.15], [1.41, 9.88, 7.09], [1.41, 9.88, 9.07], [0.0, 8.47, 9.08], [2.82, 11.29, 11.05], [1.41, 9.88, 11.05], [1.41, 9.88, 13.05], [0.0, 11.29, 13.05], [0.0, 8.47, 15.05], [1.41, 9.88, 15.05], [1.41, 9.88, 17.04], [2.82, 8.47, 17.04], [5.64, 8.47, 19.03], [1.41, 9.87, 19.01], [1.37, 9.88, 21.0], [0.01, 8.48, 20.98], [5.57, 8.49, 23.53], [1.45, 9.9, 23.3], [2.82, 11.29, 7.15], [4.23, 1.41, 7.09], [4.23, 1.41, 9.07], [2.82, 0.0, 9.08], [5.64, 2.82, 11.05], [4.23, 1.41, 11.05], [4.23, 1.41, 13.05], [2.82, 2.82, 13.05], [2.82, 0.0, 15.05], [4.23, 1.41, 15.05], [4.23, 1.41, 17.04], [5.64, 0.0, 17.04], [2.82, 11.28, 19.02], [4.24, 1.42, 18.99], [4.24, 1.41, 20.92], [2.8, 11.26, 20.96], [2.85, 0.12, 22.92], [4.3, 1.41, 22.65], [2.82, 2.82, 7.15], [4.23, 4.23, 7.09], [4.23, 4.23, 9.07], [2.82, 2.82, 9.08], [5.64, 5.64, 11.05], [4.23, 4.23, 11.05], [4.23, 4.23, 13.05], [2.82, 5.64, 13.05], [2.82, 2.82, 15.05], [4.23, 4.23, 15.05], [4.23, 4.23, 17.04], [5.64, 2.82, 17.04], [2.82, 2.82, 19.02], [4.24, 4.25, 19.03], [4.25, 4.22, 21.01], [2.82, 2.86, 20.99], [2.8, 2.65, 23.03], [4.3, 4.3, 23.27], [2.82, 5.64, 7.15], [4.23, 7.06, 7.09], [4.23, 7.06, 9.07], [2.82, 5.64, 9.08], [5.64, 8.47, 11.05], [4.23, 7.06, 11.05], [4.23, 7.06, 13.05], [2.82, 8.47, 13.05], [2.82, 5.64, 15.05], [4.23, 7.06, 15.05], [4.23, 7.06, 17.04], [5.64, 5.64, 17.04], [2.83, 5.65, 19.03], [4.24, 7.05, 19.04], [4.28, 7.09, 21.03], [2.83, 5.63, 21.05], [2.84, 5.72, 22.94], [4.23, 7.06, 22.98], [2.82, 8.46, 7.15], [4.23, 9.88, 7.09], [4.23, 9.88, 9.07], [2.82, 8.47, 9.08], [5.64, 11.29, 11.05], [4.23, 9.88, 11.05], [4.23, 9.88, 13.05], [2.82, 11.29, 13.05], [2.82, 8.47, 15.05], [4.23, 9.88, 15.05], [4.23, 9.88, 17.04], [5.64, 8.47, 17.04], [2.82, 8.47, 19.03], [4.23, 9.87, 19.01], [4.26, 9.88, 21.04], [2.8, 8.47, 21.01], [2.83, 8.42, 22.85], [4.13, 9.84, 23.09], [0.99, 9.5, 46.79], [1.18, 6.68, 45.95], [5.45, 0.82, 46.02], [5.28, 9.16, 45.1], [2.53, 1.82, 45.18], [1.23, 3.63, 45.26], [2.54, 9.94, 44.25], [4.01, 4.09, 44.0], [1.17, 4.98, 43.37], [2.62, 6.68, 43.36], [5.38, 10.58, 43.25], [5.43, 7.62, 42.34], [1.2, 1.95, 42.36], [1.17, 10.28, 41.56], [3.98, 2.71, 41.27], [4.01, 10.98, 40.54], [2.59, 5.37, 40.51], [2.59, 2.38, 39.57], [5.38, 6.26, 39.56], [4.0, 7.99, 39.55], [5.41, 3.09, 38.66], [1.17, 8.74, 38.66], [3.99, 9.48, 37.77], [5.38, 11.21, 37.75], [2.58, 3.81, 37.74], [2.59, 0.81, 36.8], [4.01, 6.49, 36.78], [3.98, 3.48, 36.05], [1.16, 7.26, 35.7], [1.19, 4.25, 34.97], [5.41, 9.92, 34.94], [5.41, 6.93, 34.0], [2.56, 10.81, 33.99], [1.17, 1.25, 33.98], [2.59, 7.64, 33.09], [4.0, 2.0, 33.09], [1.17, 2.74, 32.2], [2.56, 4.47, 32.18], [5.41, 8.36, 32.17], [5.42, 5.36, 31.23], [1.19, 11.04, 31.21], [1.17, 8.04, 30.48], [4.0, 0.49, 30.2], [4.04, 8.83, 29.35], [2.61, 3.14, 29.4], [2.55, 0.15, 28.51], [5.43, 4.13, 28.28], [3.97, 5.82, 28.38], [5.34, 0.9, 27.53], [1.15, 6.7, 27.69], [3.98, 7.17, 26.51], [5.34, 8.95, 26.42], [2.44, 1.56, 26.73], [2.59, 9.94, 25.66], [3.75, 4.17, 25.75], [3.81, 1.33, 25.01]], "largest_force_eV_per_A": 0.049}, "run_times": ["structure search with the learned potential PET-MAD and D3 (200 atoms): 283 s on 16 vCPUs (AMD EPYC).", "r²SCAN+rVV10 potentials and edges of a bulk crystal in our DFT code, 2 runs (2 to 14 atoms): 5 to 8 s each on 16 vCPUs (AMD EPYC).", "HSE06 band edges of a bulk crystal in our DFT code, 2 runs (2 to 14 atoms): 6 to 17 s each on 16 vCPUs (AMD EPYC, Intel Xeon).", "r²SCAN+rVV10 relaxation of a slab in our DFT code, 3 runs (56 to 200 atoms): 69 to 399 s each on 16 vCPUs (AMD EPYC).", "r²SCAN+rVV10 single point of a slab in our DFT code, 3 runs (56 to 200 atoms): 22 to 95 s each on 16 vCPUs (AMD EPYC)."]}